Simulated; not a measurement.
{"material": "Fm-3m CaO(100) on Cmce P(010)", "family": "junctions of semiconductors and insulators", "design": {"substrate": "P", "film": "CaO", "fit": 1}, "method": "One abrupt interface between two stoichiometric slabs in vacuum, at 0 K, with the film strained to the substrate. Indices are on the axes of each space group's standard setting. Each crystal was relaxed beforehand in r²SCAN+rVV10 in VASP. The learned potential PET-MAD ranked its faces and endings, and with D3 chose the arrangement, and but for magnetic metals and some other magnets set the film's thinning and inner displacements and each slab's far face, which DFT holds as they are. r²SCAN+rVV10 in our DFT code (PAW, 480 eV, dipole correction) relaxed up to 6 Å on each side of the interface, and the same atoms of each slab alone, for up to three pairs of endings. The values are those of the pair with the highest work of separation less the cost of its two cuts, which is the potential's less what the bare slabs gain in DFT. Band edges are those of the unstrained bulk crystals in HSE06, plus any spin–orbit shift from r²SCAN in VASP, lined up by the atoms' potentials in each slab's middle, and followed to the interface along any field there.", "check_against_measurements": {"summary": "The valence offsets were compared with published measurements on 103 pairs, whatever face was measured, and the conduction offsets on 40, many of them derived from measured gaps. They were 0.91 and 0.93 eV off (root mean square). Half of the valence offsets were within 0.38 eV, but 19 missed by over 1 eV, and the worst by 3.9 eV. Sorted afterwards, those with a face that is said to be made neutral by a partly filled plane, or with a warning of a field, did no better than predicting no change, and those with a gap of over 6 eV were about 1.2 eV off. The work and the dipole are unchecked. About a fifth of the library was added after this comparison: most of its magnets, ordered alloys and semimetals, every crystal of over 24 atoms, and those with Pr, Nd or a noble gas.", "properties": {"valence offset": {"bar": "missed, with a mean error in a change of 0.92 eV, against a bar of 0.35 and 1.76 for predicting no change", "least_change_taken_as_resolved": "0.95 eV"}, "conduction offset": {"bar": "missed, with a mean error in a change of 0.70 eV, against a bar of 0.35 and 1.42 for predicting no change", "least_change_taken_as_resolved": "0.95 eV"}}}, "known_limit": "Our DFT code often warns that a k-mesh, which is shifted off Γ, lacks the crystal's symmetry. For 107 bulk crystals with that warning, the HSE06 gaps were within 0.1 eV of VASP's. Its effect on the slabs is untested.", "warnings": ["Nothing tests how far the two crystals would react in time, or whether this interface could be grown. Other faces, endings or oxygen contents can give very different values."], "caution": "Some of these results are doubtful; see the notes after them.", "substrate": {"formula": "P", "space_group": "Cmce", "lattice_lengths_A": [3.287, 10.659, 4.484], "face": "(010)", "cells_in_the_ending": 1, "outer_planes_before_relaxing": "P₂, P₂ at 2.1 Å", "hse06_gap_eV": 0.39, "r2scan_rvv10_gap_without_spin_orbit_coupling_eV": 0.01, "spin_orbit_coupling_included": false, "bare_ionisation_energy_eV": 4.67, "bare_electron_affinity_eV": 4.27}, "film": {"formula": "CaO", "space_group": "Fm-3m", "lattice_lengths_A": [4.793, 4.793, 4.793], "face": "(100)", "cells_in_the_ending": 1, "outer_planes_before_relaxing": "CaO, CaO at 2.4 Å", "on_the_relaxed_bare_face": "each element's outermost atom lies at a depth of 0.0 Å for Ca and 0.0 Å for O", "note": "The lattice lengths are the unstrained crystal's, and the bare levels the strained film's.", "hse06_gap_eV": 5.31, "r2scan_rvv10_gap_without_spin_orbit_coupling_eV": 4.16, "spin_orbit_coupling_included": false, "bare_ionisation_energy_eV": 5.03, "bare_electron_affinity_eV": -0.28}, "fit": "4 cells of CaO(100) on 3 of P(010), with [011] along [100], in 44.2 Å² and 124 atoms; the film is strained by −0.8% and −3.0% in the plane and +1.2% along its normal", "values": {"valence_offset_eV": -0.94, "conduction_offset_eV": 3.98, "work_of_separation_J_per_m2": 0.44, "shortest_distance_across_A": 3.23, "interface_dipole_eV": -0.57, "alignment": "straddling (type I), with the lower conduction edge in P and the higher valence edge in P"}, "standard_errors": {}, "definitions": {"valence_offset_eV": "The film's valence edge less the substrate's.", "conduction_offset_eV": "The film's conduction edge less the substrate's.", "work_of_separation_J_per_m2": "The energy to part the interface into two relaxed slabs, with the film still strained.", "shortest_distance_across_A": "The shortest distance between an atom of the substrate and one of the film.", "interface_dipole_eV": "How far joining raises the film's levels against the substrate's, from where a common vacuum level puts them."}, "search": ["the learned potential PET-MAD, with D3's dispersion, relaxed 32 placings, and has a work of separation of 0.66 J/m² for this one", "P ends, before relaxing and in one cell of its face, in P₂, P₂ at 2.1 Å", "CaO ends, before relaxing and in one cell of its face, in CaO, CaO at 2.4 Å"], "other_endings": [], "bonding": "shortest distance across 3.23 Å (Ca–P, the film's atom first); contacts within 1.17 times their covalent radii and 0.7 Å of both atoms' shortest: Ca–P 6.8 per nm² at 3.23–3.29 Å", "structure": {"cell_A": [[3.287, 0.0, 0.0], [0.0, 13.451, 0.0], [0.0, 0.0, 57.6]], "symbols": "P P P P P P P P P P P P P P P P P P P P P P P P P P P P P P P P P P P P P P P P P P P P P P P P P P P P P P P P P P P P Ca O Ca O Ca O Ca O Ca O Ca O Ca O Ca O Ca O Ca O Ca O Ca O Ca O Ca O Ca O Ca O Ca O Ca O Ca O Ca O Ca O Ca O Ca O Ca O Ca O Ca O Ca O Ca O Ca O Ca O Ca O Ca O", "substrate_atoms": 60, "positions_from_the_learned_potential_A": [[1.64, 1.89, 7.11], [3.28, 0.44, 7.11], [1.64, 2.67, 9.2], [3.28, 4.14, 9.2], [0.0, 1.85, 12.42], [1.64, 0.39, 12.42], [0.0, 2.63, 14.53], [1.64, 4.1, 14.53], [1.64, 1.85, 17.75], [0.0, 0.39, 17.75], [1.64, 2.63, 19.86], [0.0, 4.1, 19.86], [0.0, 1.85, 23.08], [1.64, 0.39, 23.08], [0.0, 2.63, 25.19], [1.64, 4.1, 25.19], [1.66, 1.85, 28.39], [0.02, 0.38, 28.35], [1.66, 2.57, 30.52], [0.02, 4.05, 30.52], [1.64, 6.38, 7.11], [3.28, 4.92, 7.11], [1.64, 7.16, 9.2], [3.28, 8.62, 9.2], [0.0, 6.34, 12.42], [1.64, 4.87, 12.42], [0.0, 7.11, 14.53], [1.64, 8.58, 14.53], [1.64, 6.34, 17.75], [0.0, 4.87, 17.75], [1.64, 7.11, 19.86], [0.0, 8.58, 19.86], [0.0, 6.34, 23.08], [1.64, 4.87, 23.08], [0.0, 7.11, 25.19], [1.64, 8.58, 25.19], [1.66, 6.25, 28.34], [0.02, 4.78, 28.39], [1.65, 6.99, 30.45], [0.01, 8.46, 30.5], [1.64, 10.86, 7.11], [3.28, 9.4, 7.11], [1.64, 11.64, 9.2], [3.28, 13.1, 9.2], [0.0, 10.82, 12.42], [1.64, 9.35, 12.42], [0.0, 11.6, 14.53], [1.64, 13.06, 14.53], [1.64, 10.82, 17.75], [0.0, 9.35, 17.75], [1.64, 11.6, 19.86], [0.0, 13.06, 19.86], [0.0, 10.82, 23.08], [1.64, 9.35, 23.08], [0.0, 11.6, 25.19], [1.64, 13.06, 25.19], [1.66, 10.77, 28.42], [0.02, 9.31, 28.43], [1.66, 11.61, 30.5], [0.02, 13.08, 30.45], [2.39, 3.33, 50.49], [0.74, 5.02, 50.45], [0.74, 5.02, 48.1], [2.38, 3.34, 48.08], [2.38, 3.34, 45.69], [0.74, 5.02, 45.69], [0.74, 5.02, 43.26], [2.38, 3.34, 43.26], [2.38, 3.34, 40.84], [0.74, 5.02, 40.84], [0.74, 5.02, 38.41], [2.38, 3.34, 38.41], [2.38, 3.34, 35.96], [0.74, 5.01, 36.01], [0.75, 5.04, 33.52], [2.38, 3.34, 33.64], [2.39, 13.42, 50.49], [0.74, 1.65, 50.45], [0.74, 1.66, 48.1], [2.38, 13.43, 48.08], [2.38, 13.43, 45.69], [0.74, 1.66, 45.69], [0.74, 1.66, 43.26], [2.38, 13.43, 43.26], [2.38, 13.43, 40.84], [0.74, 1.66, 40.84], [0.74, 1.66, 38.41], [2.38, 13.43, 38.41], [2.38, 13.43, 35.99], [0.74, 1.66, 36.01], [0.73, 1.63, 33.52], [2.37, 13.41, 33.69], [2.39, 10.06, 50.49], [0.74, 11.74, 50.45], [0.74, 11.74, 48.1], [2.38, 10.06, 48.08], [2.38, 10.06, 45.69], [0.74, 11.74, 45.69], [0.74, 11.74, 43.26], [2.38, 10.06, 43.26], [2.38, 10.06, 40.84], [0.74, 11.74, 40.84], [0.74, 11.74, 38.41], [2.38, 10.06, 38.41], [2.38, 10.06, 36.01], [0.74, 11.75, 36.04], [0.74, 11.72, 33.6], [2.38, 10.06, 33.73], [2.39, 6.7, 50.49], [0.74, 8.38, 50.45], [0.74, 8.38, 48.1], [2.38, 6.7, 48.08], [2.38, 6.7, 45.69], [0.74, 8.38, 45.69], [0.74, 8.38, 43.26], [2.38, 6.7, 43.26], [2.38, 6.7, 40.84], [0.74, 8.38, 40.84], [0.74, 8.38, 38.41], [2.38, 6.7, 38.41], [2.39, 6.69, 35.99], [0.74, 8.38, 36.04], [0.74, 8.4, 33.61], [2.4, 6.71, 33.69]], "relaxed_positions_A": [[1.64, 1.89, 7.11], [3.28, 0.44, 7.11], [1.64, 2.67, 9.2], [3.28, 4.14, 9.2], [0.0, 1.85, 12.42], [1.64, 0.39, 12.42], [0.0, 2.63, 14.53], [1.64, 4.1, 14.53], [1.64, 1.85, 17.75], [0.0, 0.39, 17.75], [1.64, 2.63, 19.86], [0.0, 4.1, 19.86], [0.0, 1.85, 23.08], [1.64, 0.39, 23.08], [0.0, 2.63, 25.19], [1.64, 4.1, 25.19], [1.66, 1.86, 28.39], [0.01, 0.39, 28.36], [1.65, 2.58, 30.54], [0.01, 4.06, 30.54], [1.64, 6.38, 7.11], [3.28, 4.92, 7.11], [1.64, 7.16, 9.2], [3.28, 8.62, 9.2], [0.0, 6.34, 12.42], [1.64, 4.87, 12.42], [0.0, 7.11, 14.53], [1.64, 8.58, 14.53], [1.64, 6.34, 17.75], [0.0, 4.87, 17.75], [1.64, 7.11, 19.86], [0.0, 8.58, 19.86], [0.0, 6.34, 23.08], [1.64, 4.87, 23.08], [0.0, 7.11, 25.19], [1.64, 8.58, 25.19], [1.65, 6.25, 28.36], [0.01, 4.77, 28.39], [1.65, 6.98, 30.48], [0.01, 8.46, 30.52], [1.64, 10.86, 7.11], [3.28, 9.4, 7.11], [1.64, 11.64, 9.2], [3.28, 13.1, 9.2], [0.0, 10.82, 12.42], [1.64, 9.35, 12.42], [0.0, 11.6, 14.53], [1.64, 13.06, 14.53], [1.64, 10.82, 17.75], [0.0, 9.35, 17.75], [1.64, 11.6, 19.86], [0.0, 13.06, 19.86], [0.0, 10.82, 23.08], [1.64, 9.35, 23.08], [0.0, 11.6, 25.19], [1.64, 13.06, 25.19], [1.65, 10.78, 28.44], [0.01, 9.31, 28.44], [1.66, 11.63, 30.53], [0.02, 13.11, 30.49], [2.39, 3.33, 50.52], [0.74, 5.01, 50.48], [0.74, 5.02, 48.12], [2.39, 3.34, 48.11], [2.39, 3.34, 45.71], [0.74, 5.02, 45.71], [0.74, 5.02, 43.29], [2.39, 3.34, 43.29], [2.39, 3.34, 40.86], [0.74, 5.02, 40.86], [0.74, 5.02, 38.44], [2.39, 3.34, 38.44], [2.39, 3.34, 36.0], [0.74, 5.01, 36.0], [0.75, 5.04, 33.59], [2.39, 3.34, 33.63], [2.39, 13.42, 50.52], [0.74, 1.65, 50.48], [0.74, 1.65, 48.12], [2.39, 13.42, 48.11], [2.39, 13.42, 45.71], [0.74, 1.65, 45.71], [0.74, 1.65, 43.29], [2.39, 13.42, 43.29], [2.39, 13.42, 40.86], [0.74, 1.65, 40.86], [0.74, 1.65, 38.44], [2.39, 13.42, 38.44], [2.38, 13.43, 36.03], [0.74, 1.66, 36.0], [0.74, 1.63, 33.59], [2.37, 13.41, 33.68], [2.39, 10.06, 50.52], [0.74, 11.74, 50.48], [0.74, 11.74, 48.12], [2.39, 10.06, 48.11], [2.39, 10.06, 45.71], [0.74, 11.74, 45.71], [0.74, 11.74, 43.29], [2.39, 10.06, 43.29], [2.39, 10.06, 40.86], [0.74, 11.74, 40.86], [0.74, 11.74, 38.44], [2.39, 10.06, 38.44], [2.39, 10.06, 36.05], [0.74, 11.75, 36.04], [0.74, 11.72, 33.67], [2.39, 10.06, 33.74], [2.39, 6.7, 50.52], [0.74, 8.38, 50.48], [0.74, 8.38, 48.12], [2.39, 6.7, 48.11], [2.39, 6.7, 45.71], [0.74, 8.38, 45.71], [0.74, 8.38, 43.29], [2.39, 6.7, 43.29], [2.39, 6.7, 40.86], [0.74, 8.38, 40.86], [0.74, 8.38, 38.44], [2.39, 6.7, 38.44], [2.39, 6.69, 36.03], [0.74, 8.37, 36.04], [0.75, 8.4, 33.67], [2.4, 6.72, 33.68]], "largest_force_eV_per_A": 0.059}, "notes_on_the_results": {"warnings": ["r²SCAN all but closes P's gap, so its edges are less sure."]}, "run_times": ["structure search with the learned potential PET-MAD and D3 (124 atoms): 180 s on 16 vCPUs (AMD EPYC).", "r²SCAN+rVV10 potentials and edges of a bulk crystal in our DFT code, 2 runs (2 to 4 atoms): 4 to 6 s each on 16 vCPUs (AMD EPYC).", "HSE06 band edges of a bulk crystal in our DFT code, 2 runs (2 to 4 atoms): 7 to 9 s each on 16 vCPUs (AMD EPYC).", "r²SCAN+rVV10 relaxation of a slab in our DFT code, 3 runs (60 to 124 atoms): 66 to 367 s each on 16 vCPUs (AMD EPYC).", "r²SCAN+rVV10 single point of a slab in our DFT code, 3 runs (60 to 124 atoms): 26 to 160 s each on 16 vCPUs (AMD EPYC, Intel Xeon)."]}